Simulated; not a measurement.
{"series": "Clusters of 5 atoms on β-Si₃N₄(10-10) with 4.5 NH₂ and 4.5 NH per nm²", "what_changes": "the metal", "about": "These values are gathered from the members' own records, and the series may have further members that aren't given here. A pair of members is compared in the methods that have both. The methods disagree on it if two put it in opposite orders, each by more than any stated margin, and it's otherwise too close to tell if one is within that margin. Signs are counted likewise. A percentage is null where the mean size is within the margin. Agreement between methods doesn't show that they're right.", "quantities": [{"quantity": "heaped less flat, for the whole cluster (positive if flat is lower), in eV", "methods_and_checks": ["Slab DFT in our DFT code, on the lowest flat and heaped clusters that a search with learned potentials and DFT found. Each semilocal method relaxed those, and any hybrid's or VASP's values are single points. A positive binding is a gain. One that breaks or much stretches a bond of the slab counts as reacted, and is used only where no other was found, or where most clusters react. A cluster is heaped if an atom sits on top of others, or stands over 1.2 Å above one and clearly further from the slab, so an upright one counts. Any other is called flat, and can be tilted, puckered or even three-dimensional. Either may be a saddle. This method missed our own marks against measurements. In r²SCAN+rVV10, dimers' binding on metals had a median error of 47% (0.09 eV; always guessing the measured median gives 34%), too strong in 6 of 14, with the right sign in 10 of 11 changes over 0.1 eV. Lone atoms' binding, nearly all on metals, had a median error of 26% (0.53 eV; always guessing the measured median gives 15%), too strong in 21 of 26, with the right sign in 48 of 62 changes over 0.1 eV. Whether the flat cluster of six is the lower gave the observed wetting in 50 of 59 pairs, and wrongly said 'wets' in 9 and 'does not wet' in 0, while guessing that metals alone are wetted gets 50. No nitride, silica or passivated face was among these. The search can miss a form's lowest cluster, and the slab, its mesh or a sheet's cell can be too small. A search of twice the effort from another seed, on 25 random pairs whose surface mostly stays intact, ended over 0.1 eV lower for 8 of 129 structures and as much higher for 1 (by at most 1.2 eV, or 11% of that one's binding against free atoms). It found 6 forms that the first hadn't, and missed 3. With a denser mesh (and a metal one layer thicker) or a wider sheet, the binding per atom of 12 clusters of four against free atoms moved by at most 0.09 eV (2%). Heaped less flat moved by at most 0.11 eV (10% of its mean size), but for one case whose new search missed the lowest heap, by 2.0 eV."], "members": [{"member": "Ag", "r²SCAN+rVV10": -0.07, "PBEsol": -0.1, "rev-vdW-DF2": 0.09}, {"member": "Al", "note": "Its flat form's atoms differ in height by 1.2 Å, so that form isn't a level layer. Its own record lists doubts.", "r²SCAN+rVV10": -0.31, "PBEsol": -0.36, "rev-vdW-DF2": -0.44}, {"member": "Au", "note": "Its own record lists doubts.", "r²SCAN+rVV10": 0.22, "PBEsol": 0.24, "rev-vdW-DF2": 0.21}, {"member": "Bi", "r²SCAN+rVV10": -1.25, "PBEsol": -1.16, "rev-vdW-DF2": -1.1}, {"member": "Co", "note": "Its flat form's atoms differ in height by 1.0 Å, so that form isn't a level layer. Its heaped form reaches 0.9 Å deeper than the flat one, into the surface or a hollow of it, and so isn't a mound on top. Its own record lists doubts.", "r²SCAN+rVV10": -1.29, "PBEsol": -1.4, "rev-vdW-DF2": -1.12}, {"member": "Cu", "note": "Its own record lists doubts.", "r²SCAN+rVV10": -0.15, "PBEsol": -0.22, "rev-vdW-DF2": -0.08}, {"member": "Fe", "note": "Its flat form's atoms differ in height by 1.1 Å, so that form isn't a level layer. Its heaped form reaches 0.9 Å deeper than the flat one, into the surface or a hollow of it, and so isn't a mound on top. Its own record lists doubts.", "r²SCAN+rVV10": -1.6, "PBEsol": -2.13}, {"member": "In", "note": "Its flat form's atoms differ in height by 2.5 Å, so that form isn't a level layer. Its own record lists doubts.", "r²SCAN+rVV10": -0.43, "PBEsol": -0.38, "rev-vdW-DF2": -0.29}, {"member": "Ir", "note": "Its flat form's atoms differ in height by 0.8 Å, so that form isn't a level layer. A reacted structure lies 0.8 eV lower in r²SCAN+rVV10. Its own record lists doubts.", "r²SCAN+rVV10": -0.53, "PBEsol": -0.74, "rev-vdW-DF2": -0.49}, {"member": "Mn", "note": "Its flat form's atoms differ in height by 1.1 Å, so that form isn't a level layer. Its own record lists doubts.", "r²SCAN+rVV10": -1.19, "PBEsol": -0.99, "rev-vdW-DF2": -0.96}, {"member": "Mo", "note": "Its flat form's atoms differ in height by 1.2 Å, so that form isn't a level layer. Its own record lists doubts.", "r²SCAN+rVV10": -1.81, "PBEsol": -1.82, "rev-vdW-DF2": -1.78}, {"member": "Nb", "note": "Its flat form's atoms differ in height by 1.4 Å, so that form isn't a level layer. A reacted structure lies 2.0 eV lower in r²SCAN+rVV10. Its own record lists doubts.", "r²SCAN+rVV10": -1.49, "rev-vdW-DF2": -1.48}, {"member": "Ni", "note": "Its flat form's atoms differ in height by 1.0 Å, so that form isn't a level layer. Its heaped form reaches 1.1 Å deeper than the flat one, into the surface or a hollow of it, and so isn't a mound on top. A reacted structure lies 0.9 eV lower in r²SCAN+rVV10. Its own record lists doubts.", "r²SCAN+rVV10": -1.02, "PBEsol": -1.19, "rev-vdW-DF2": -0.99}, {"member": "Pd", "note": "Its flat form's atoms differ in height by 1.2 Å, so that form isn't a level layer. Its own record lists doubts.", "r²SCAN+rVV10": -0.85, "PBEsol": -0.84, "rev-vdW-DF2": -0.84}, {"member": "Re", "note": "A reacted structure lies 3.6 eV lower in r²SCAN+rVV10. Its own record lists doubts.", "r²SCAN+rVV10": -2.92}, {"member": "Rh", "note": "Its own record lists doubts.", "r²SCAN+rVV10": -2.0, "PBEsol": -1.71}, {"member": "Ru", "note": "Its flat form's atoms differ in height by 1.2 Å, so that form isn't a level layer. A reacted structure lies 0.9 eV lower in r²SCAN+rVV10. In rev-vdW-DF2 a structure is from another search. Its own record lists doubts.", "r²SCAN+rVV10": -1.53, "PBEsol": -1.55, "rev-vdW-DF2": -1.62}, {"member": "Sn", "note": "Its own record lists doubts.", "r²SCAN+rVV10": -1.15, "PBEsol": -1.26, "rev-vdW-DF2": -1.13}, {"member": "Zn", "note": "Its flat form's atoms differ in height by 1.3 Å, so that form isn't a level layer. Its own record lists doubts.", "r²SCAN+rVV10": -1.25, "PBEsol": -1.33, "rev-vdW-DF2": -0.65}], "agreement": {"margin": 0.05, "all methods": {"on_each_member's_sign": {"agree": 17, "disagree": 1}, "on_each_pair's_order": {"agree": 133, "disagree": 11, "too_close_to_tell": 7}}, "PBEsol against r²SCAN+rVV10": {"on_each_member's_sign": {"agree": 17, "disagree": 0}, "on_each_pair's_order": {"agree": 125, "disagree": 5, "too_close_to_tell": 6}, "mean_difference": -0.0429, "mean_absolute_difference_as_percent_of_the_mean_size": 12.3, "mean_absolute_difference_in_changes_between_members_as_percent_of_their_mean_size": 24.8}, "rev-vdW-DF2 against r²SCAN+rVV10": {"on_each_member's_sign": {"agree": 15, "disagree": 1}, "on_each_pair's_order": {"agree": 106, "disagree": 5, "too_close_to_tell": 9}, "mean_difference": 0.0894, "mean_absolute_difference_as_percent_of_the_mean_size": 13.0, "mean_absolute_difference_in_changes_between_members_as_percent_of_their_mean_size": 24.1}}}, {"quantity": "binding per atom, against lone adatoms, in eV", "methods_and_checks": ["Slab DFT in our DFT code, on the lowest flat and heaped clusters that a search with learned potentials and DFT found. Each semilocal method relaxed those, and any hybrid's or VASP's values are single points. A positive binding is a gain. One that breaks or much stretches a bond of the slab counts as reacted, and is used only where no other was found, or where most clusters react. A cluster is heaped if an atom sits on top of others, or stands over 1.2 Å above one and clearly further from the slab, so an upright one counts. Any other is called flat, and can be tilted, puckered or even three-dimensional. Either may be a saddle. This method missed our own marks against measurements. In r²SCAN+rVV10, dimers' binding on metals had a median error of 47% (0.09 eV; always guessing the measured median gives 34%), too strong in 6 of 14, with the right sign in 10 of 11 changes over 0.1 eV. Lone atoms' binding, nearly all on metals, had a median error of 26% (0.53 eV; always guessing the measured median gives 15%), too strong in 21 of 26, with the right sign in 48 of 62 changes over 0.1 eV. Whether the flat cluster of six is the lower gave the observed wetting in 50 of 59 pairs, and wrongly said 'wets' in 9 and 'does not wet' in 0, while guessing that metals alone are wetted gets 50. No nitride, silica or passivated face was among these. The search can miss a form's lowest cluster, and the slab, its mesh or a sheet's cell can be too small. A search of twice the effort from another seed, on 25 random pairs whose surface mostly stays intact, ended over 0.1 eV lower for 8 of 129 structures and as much higher for 1 (by at most 1.2 eV, or 11% of that one's binding against free atoms). It found 6 forms that the first hadn't, and missed 3. With a denser mesh (and a metal one layer thicker) or a wider sheet, the binding per atom of 12 clusters of four against free atoms moved by at most 0.09 eV (2%). Heaped less flat moved by at most 0.11 eV (10% of its mean size), but for one case whose new search missed the lowest heap, by 2.0 eV."], "members": [{"member": "Ag", "r²SCAN+rVV10": 1.18, "PBEsol": 1.29, "rev-vdW-DF2": 1.17}, {"member": "Al", "note": "Its flat form's atoms differ in height by 1.2 Å, so that form isn't a level layer. Its own record lists doubts.", "r²SCAN+rVV10": 1.14, "PBEsol": 1.2, "rev-vdW-DF2": 1.01}, {"member": "Au", "note": "Its own record lists doubts.", "r²SCAN+rVV10": 1.25, "PBEsol": 1.36, "rev-vdW-DF2": 1.22}, {"member": "Bi", "r²SCAN+rVV10": 1.69, "PBEsol": 2.17, "rev-vdW-DF2": 1.93}, {"member": "Co", "note": "Its flat form's atoms differ in height by 1.0 Å, so that form isn't a level layer. Its heaped form reaches 0.9 Å deeper than the flat one, into the surface or a hollow of it, and so isn't a mound on top. Its own record lists doubts.", "r²SCAN+rVV10": 1.44, "PBEsol": 2.29, "rev-vdW-DF2": 1.92}, {"member": "Cu", "note": "Its own record lists doubts.", "r²SCAN+rVV10": 1.3, "PBEsol": 1.42, "rev-vdW-DF2": 1.21}, {"member": "Fe", "note": "Its flat form's atoms differ in height by 1.1 Å, so that form isn't a level layer. Its heaped form reaches 0.9 Å deeper than the flat one, into the surface or a hollow of it, and so isn't a mound on top. Its own record lists doubts.", "r²SCAN+rVV10": 1.51, "PBEsol": 2.32, "rev-vdW-DF2": 1.94}, {"member": "In", "note": "Its flat form's atoms differ in height by 2.5 Å, so that form isn't a level layer. Its own record lists doubts.", "r²SCAN+rVV10": 0.89, "PBEsol": 1.01, "rev-vdW-DF2": 0.83}, {"member": "Ir", "note": "Its flat form's atoms differ in height by 0.8 Å, so that form isn't a level layer. A reacted structure lies 0.8 eV lower in r²SCAN+rVV10. Its own record lists doubts.", "r²SCAN+rVV10": 2.17, "PBEsol": 1.92, "rev-vdW-DF2": 2.19}, {"member": "Mg", "note": "Its own record lists doubts.", "r²SCAN+rVV10": 0.54, "PBEsol": 0.56, "rev-vdW-DF2": 0.37}, {"member": "Mn", "note": "Its flat form's atoms differ in height by 1.1 Å, so that form isn't a level layer. Its own record lists doubts.", "r²SCAN+rVV10": 1.03, "PBEsol": 1.36, "rev-vdW-DF2": 1.11}, {"member": "Mo", "note": "Its flat form's atoms differ in height by 1.2 Å, so that form isn't a level layer. Its own record lists doubts.", "r²SCAN+rVV10": 2.38, "PBEsol": 3.56, "rev-vdW-DF2": 3.3}, {"member": "Nb", "note": "Its flat form's atoms differ in height by 1.4 Å, so that form isn't a level layer. A reacted structure lies 2.0 eV lower in r²SCAN+rVV10. Its own record lists doubts.", "r²SCAN+rVV10": 2.41, "rev-vdW-DF2": 3.01}, {"member": "Ni", "note": "Its flat form's atoms differ in height by 1.0 Å, so that form isn't a level layer. Its heaped form reaches 1.1 Å deeper than the flat one, into the surface or a hollow of it, and so isn't a mound on top. A reacted structure lies 0.9 eV lower in r²SCAN+rVV10. Its own record lists doubts.", "r²SCAN+rVV10": 1.39, "PBEsol": 1.0, "rev-vdW-DF2": 1.17}, {"member": "Pd", "note": "Its flat form's atoms differ in height by 1.2 Å, so that form isn't a level layer. Its own record lists doubts.", "r²SCAN+rVV10": 0.92, "PBEsol": 0.74, "rev-vdW-DF2": 0.84}, {"member": "Pt", "note": "Its flat form's atoms differ in height by 0.9 Å, so that form isn't a level layer. Its own record lists doubts.", "r²SCAN+rVV10": 1.48, "PBEsol": 1.17, "rev-vdW-DF2": 1.41}, {"member": "Re", "note": "A reacted structure lies 3.6 eV lower in r²SCAN+rVV10. Its own record lists doubts.", "r²SCAN+rVV10": 3.66, "PBEsol": 4.58, "rev-vdW-DF2": 4.15}, {"member": "Rh", "note": "Its own record lists doubts.", "r²SCAN+rVV10": 1.43, "PBEsol": 1.35, "rev-vdW-DF2": 1.52}, {"member": "Ru", "note": "Its flat form's atoms differ in height by 1.2 Å, so that form isn't a level layer. A reacted structure lies 0.9 eV lower in r²SCAN+rVV10. In rev-vdW-DF2 a structure is from another search. Its own record lists doubts.", "r²SCAN+rVV10": 2.32, "PBEsol": 1.97, "rev-vdW-DF2": 2.25}, {"member": "Sb", "r²SCAN+rVV10": 1.87, "PBEsol": 1.96, "rev-vdW-DF2": 1.85}, {"member": "Sn", "note": "Its own record lists doubts.", "r²SCAN+rVV10": 1.36, "PBEsol": 1.6, "rev-vdW-DF2": 1.41}, {"member": "Ta", "note": "Its flat form's atoms differ in height by 1.7 Å, so that form isn't a level layer. A reacted structure lies 1.5 eV lower in r²SCAN+rVV10. Its own record lists doubts.", "r²SCAN+rVV10": 3.36, "rev-vdW-DF2": 3.62}, {"member": "Ti", "note": "Its flat form's atoms differ in height by 1.4 Å, so that form isn't a level layer. A reacted structure lies 4.4 eV lower in r²SCAN+rVV10. Its own record lists doubts.", "r²SCAN+rVV10": 1.4, "PBEsol": 2.01, "rev-vdW-DF2": 1.83}, {"member": "W", "note": "A reacted structure lies 1.6 eV lower in r²SCAN+rVV10. Its own record lists doubts.", "r²SCAN+rVV10": 3.8, "PBEsol": 4.67, "rev-vdW-DF2": 4.29}, {"member": "Zn", "note": "Its flat form's atoms differ in height by 1.3 Å, so that form isn't a level layer. Its own record lists doubts.", "r²SCAN+rVV10": 0.43, "PBEsol": 0.48, "rev-vdW-DF2": 0.18}], "agreement": {"margin": 0.04, "all methods": {"on_each_member's_sign": {"agree": 25, "disagree": 0}, "on_each_pair's_order": {"agree": 248, "disagree": 29, "too_close_to_tell": 23}}, "rev-vdW-DF2 against r²SCAN+rVV10": {"on_each_member's_sign": {"agree": 25, "disagree": 0}, "on_each_pair's_order": {"agree": 272, "disagree": 7, "too_close_to_tell": 21}, "mean_difference": 0.135, "mean_absolute_difference_as_percent_of_the_mean_size": 13.6, "mean_absolute_difference_in_changes_between_members_as_percent_of_their_mean_size": 34.8}, "PBEsol against r²SCAN+rVV10": {"on_each_member's_sign": {"agree": 23, "disagree": 0}, "on_each_pair's_order": {"agree": 204, "disagree": 29, "too_close_to_tell": 20}, "mean_difference": 0.235, "mean_absolute_difference_as_percent_of_the_mean_size": 23.3, "mean_absolute_difference_in_changes_between_members_as_percent_of_their_mean_size": 58.9}}}, {"quantity": "energy per atom over the bulk metal, in eV", "methods_and_checks": ["Slab DFT in our DFT code, on the lowest flat and heaped clusters that a search with learned potentials and DFT found. Each semilocal method relaxed those, and any hybrid's or VASP's values are single points. A positive binding is a gain. One that breaks or much stretches a bond of the slab counts as reacted, and is used only where no other was found, or where most clusters react. A cluster is heaped if an atom sits on top of others, or stands over 1.2 Å above one and clearly further from the slab, so an upright one counts. Any other is called flat, and can be tilted, puckered or even three-dimensional. Either may be a saddle. This method missed our own marks against measurements. In r²SCAN+rVV10, dimers' binding on metals had a median error of 47% (0.09 eV; always guessing the measured median gives 34%), too strong in 6 of 14, with the right sign in 10 of 11 changes over 0.1 eV. Lone atoms' binding, nearly all on metals, had a median error of 26% (0.53 eV; always guessing the measured median gives 15%), too strong in 21 of 26, with the right sign in 48 of 62 changes over 0.1 eV. Whether the flat cluster of six is the lower gave the observed wetting in 50 of 59 pairs, and wrongly said 'wets' in 9 and 'does not wet' in 0, while guessing that metals alone are wetted gets 50. No nitride, silica or passivated face was among these. The search can miss a form's lowest cluster, and the slab, its mesh or a sheet's cell can be too small. A search of twice the effort from another seed, on 25 random pairs whose surface mostly stays intact, ended over 0.1 eV lower for 8 of 129 structures and as much higher for 1 (by at most 1.2 eV, or 11% of that one's binding against free atoms). It found 6 forms that the first hadn't, and missed 3. With a denser mesh (and a metal one layer thicker) or a wider sheet, the binding per atom of 12 clusters of four against free atoms moved by at most 0.09 eV (2%). Heaped less flat moved by at most 0.11 eV (10% of its mean size), but for one case whose new search missed the lowest heap, by 2.0 eV."], "members": [{"member": "Ag", "r²SCAN+rVV10": 1.27, "PBEsol": 1.25, "rev-vdW-DF2": 1.06}, {"member": "Al", "note": "Its flat form's atoms differ in height by 1.2 Å, so that form isn't a level layer. Its own record lists doubts.", "r²SCAN+rVV10": 1.3, "PBEsol": 1.34, "rev-vdW-DF2": 1.13}, {"member": "Au", "note": "Its own record lists doubts.", "r²SCAN+rVV10": 1.19, "PBEsol": 1.15, "rev-vdW-DF2": 0.99}, {"member": "Co", "note": "Its flat form's atoms differ in height by 1.0 Å, so that form isn't a level layer. Its heaped form reaches 0.9 Å deeper than the flat one, into the surface or a hollow of it, and so isn't a mound on top. Its own record lists doubts.", "r²SCAN+rVV10": 2.08, "PBEsol": 2.25, "rev-vdW-DF2": 2.08}, {"member": "Cu", "note": "Its own record lists doubts.", "r²SCAN+rVV10": 1.57, "PBEsol": 1.51, "rev-vdW-DF2": 1.36}, {"member": "Fe", "note": "Its flat form's atoms differ in height by 1.1 Å, so that form isn't a level layer. Its heaped form reaches 0.9 Å deeper than the flat one, into the surface or a hollow of it, and so isn't a mound on top. Its own record lists doubts.", "r²SCAN+rVV10": 2.1, "PBEsol": 2.16, "rev-vdW-DF2": 1.99}, {"member": "Ir", "note": "Its flat form's atoms differ in height by 0.8 Å, so that form isn't a level layer. A reacted structure lies 0.8 eV lower in r²SCAN+rVV10. Its own record lists doubts.", "r²SCAN+rVV10": 2.92, "PBEsol": 3.0, "rev-vdW-DF2": 2.81}, {"member": "Mg", "note": "Its own record lists doubts.", "r²SCAN+rVV10": 0.92, "PBEsol": 0.9, "rev-vdW-DF2": 0.73}, {"member": "Mo", "note": "Its flat form's atoms differ in height by 1.2 Å, so that form isn't a level layer. Its own record lists doubts.", "r²SCAN+rVV10": 2.87, "PBEsol": 2.86, "rev-vdW-DF2": 2.73}, {"member": "Nb", "note": "Its flat form's atoms differ in height by 1.4 Å, so that form isn't a level layer. A reacted structure lies 2.0 eV lower in r²SCAN+rVV10. Its own record lists doubts.", "r²SCAN+rVV10": 2.61, "rev-vdW-DF2": 2.51}, {"member": "Ni", "note": "Its flat form's atoms differ in height by 1.0 Å, so that form isn't a level layer. Its heaped form reaches 1.1 Å deeper than the flat one, into the surface or a hollow of it, and so isn't a mound on top. A reacted structure lies 0.9 eV lower in r²SCAN+rVV10. Its own record lists doubts.", "r²SCAN+rVV10": 1.85, "PBEsol": 1.87, "rev-vdW-DF2": 1.72}, {"member": "Pd", "note": "Its flat form's atoms differ in height by 1.2 Å, so that form isn't a level layer. Its own record lists doubts.", "r²SCAN+rVV10": 1.64, "PBEsol": 1.63, "rev-vdW-DF2": 1.51}, {"member": "Pt", "note": "Its flat form's atoms differ in height by 0.9 Å, so that form isn't a level layer. Its own record lists doubts.", "r²SCAN+rVV10": 1.88, "PBEsol": 1.88, "rev-vdW-DF2": 1.71}, {"member": "Re", "note": "A reacted structure lies 3.6 eV lower in r²SCAN+rVV10. Its own record lists doubts.", "r²SCAN+rVV10": 3.54, "PBEsol": 3.53, "rev-vdW-DF2": 3.35}, {"member": "Rh", "note": "Its own record lists doubts.", "r²SCAN+rVV10": 2.34, "PBEsol": 2.37, "rev-vdW-DF2": 2.25}, {"member": "Ru", "note": "Its flat form's atoms differ in height by 1.2 Å, so that form isn't a level layer. A reacted structure lies 0.9 eV lower in r²SCAN+rVV10. In rev-vdW-DF2 a structure is from another search. Its own record lists doubts.", "r²SCAN+rVV10": 2.88, "PBEsol": 2.94, "rev-vdW-DF2": 2.78}, {"member": "Ta", "note": "Its flat form's atoms differ in height by 1.7 Å, so that form isn't a level layer. A reacted structure lies 1.5 eV lower in r²SCAN+rVV10. Its own record lists doubts.", "r²SCAN+rVV10": 3.04, "rev-vdW-DF2": 2.82}, {"member": "Ti", "note": "Its flat form's atoms differ in height by 1.4 Å, so that form isn't a level layer. A reacted structure lies 4.4 eV lower in r²SCAN+rVV10. Its own record lists doubts.", "r²SCAN+rVV10": 2.0, "PBEsol": 1.98, "rev-vdW-DF2": 1.9}, {"member": "W", "note": "A reacted structure lies 1.6 eV lower in r²SCAN+rVV10. Its own record lists doubts.", "r²SCAN+rVV10": 3.5, "PBEsol": 3.4, "rev-vdW-DF2": 3.23}, {"member": "Zn", "note": "Its flat form's atoms differ in height by 1.3 Å, so that form isn't a level layer. Its own record lists doubts.", "r²SCAN+rVV10": 1.02, "PBEsol": 0.99, "rev-vdW-DF2": 0.73}], "agreement": {"margin": 0.04, "all methods": {"on_each_member's_sign": {"agree": 20, "disagree": 0}, "on_each_pair's_order": {"agree": 181, "disagree": 0, "too_close_to_tell": 9}}, "rev-vdW-DF2 against r²SCAN+rVV10": {"on_each_member's_sign": {"agree": 20, "disagree": 0}, "on_each_pair's_order": {"agree": 181, "disagree": 0, "too_close_to_tell": 9}, "mean_difference": -0.157, "mean_absolute_difference_as_percent_of_the_mean_size": 7.4, "mean_absolute_difference_in_changes_between_members_as_percent_of_their_mean_size": 8.2}, "PBEsol against r²SCAN+rVV10": {"on_each_member's_sign": {"agree": 18, "disagree": 0}, "on_each_pair's_order": {"agree": 147, "disagree": 0, "too_close_to_tell": 6}, "mean_difference": 0.00778, "mean_absolute_difference_as_percent_of_the_mean_size": 2.1, "mean_absolute_difference_in_changes_between_members_as_percent_of_their_mean_size": 7.0}}}]}